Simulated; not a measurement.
{"series": "Pairs of an interstitial Co with a defect on a site of Si in silicon, at the charge +1", "what_changes": "the partner", "about": "These values are gathered from the members' own records, and the series may have further members that aren't given here. A pair of members is compared in the methods that have both. The methods disagree on it if two put it in opposite orders, each by more than any stated margin, and it's otherwise too close to tell if one is within that margin. Signs are counted likewise. A percentage is null where the mean size is within the margin. Agreement between methods doesn't show that they're right.", "quantities": [{"quantity": "the relaxation volume with the Fermi level tied to the conduction band's edge, in Å³", "methods_and_checks": ["Plane-wave PAW DFT, from supercells' stresses, with each method on its own lattice. Against measurements, and as a share of their mean size, HSE06 missed the volumes of 12 dopants in Si, Ge, GaAs and diamond by 20% on average, the pressure shifts of 16 levels in Si, Ge, GaAs and InP by 19%, and the traceless dipoles of 6 defects in Si and diamond by 26%, with every clear sign right. Most of those levels' shifts are largely the band's own. No other host was checked, and so no oxide or nitride."], "members": [{"member": "C on a site of Si", "note": "In the search this pair lay above its separated parts at every Fermi level, so it isn't bound, and would last only while they can't move.", "HSE06": -22.2, "DD-r²SCAN": -22.5, "r²SCAN": -23.6}, {"member": "Zn on a site of Si", "HSE06": 3.6, "DD-r²SCAN": 1.8, "r²SCAN": 0.2}], "agreement": {"margin": 0.7, "all methods": {"on_each_member's_sign": {"agree": 1, "disagree": 0, "too_close_to_tell": 1}, "on_each_pair's_order": {"agree": 1, "disagree": 0}}, "DD-r²SCAN against HSE06": {"on_each_member's_sign": {"agree": 2, "disagree": 0}, "on_each_pair's_order": {"agree": 1, "disagree": 0}, "mean_difference": -1.05, "mean_absolute_difference_as_percent_of_the_mean_size": 8.1, "mean_absolute_difference_in_changes_between_members_as_percent_of_their_mean_size": 5.8}, "r²SCAN against HSE06": {"on_each_member's_sign": {"agree": 1, "disagree": 0, "too_close_to_tell": 1}, "on_each_pair's_order": {"agree": 1, "disagree": 0}, "mean_difference": -2.4, "mean_absolute_difference_as_percent_of_the_mean_size": 18.6, "mean_absolute_difference_in_changes_between_members_as_percent_of_their_mean_size": 7.8}}}]}